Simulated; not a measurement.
{"formula": "In3Al13S21", "space_group": "Cm", "property": "orbital make-up of the electronic states", "method": {"name": "r²SCAN, with Löwdin's projections of the states", "program": "our DFT code", "known_error": "In our tests on 61 crystals, our DFT code and VASP agreed within 0.05 eV on a centre and 1 point on a share nine times in ten, but another choice of orbitals often changes a share by 10 to 60% of itself, and typically moves a centre by 0.1 eV, or by 0.3 for an early metal's d and 0.7 for a metal's p."}, "notes": ["Our DFT code projects the states on free atoms' orbitals, made orthogonal by Löwdin's method, and our own script averages over energy, so counts and shares are approximate.", "A shell's centre is the mean energy of the middle 80% of its filled states, over all its element's atoms, and its marks are the means around their 10% and 90% points. Its count includes its share of the bonds, so a formally empty shell has one too.", "Energies are from the valence-band top, and states are counted down to −17 eV. A shell may have gaps between its marks, so its centre is a mean and needn't be a level. Weight in a distant band can pull a mark far out, and the centre too.", "The shares of the highest filled and the lowest empty state are means over any states that are degenerate with them. Those within 0.3 eV can differ, since a flatter band nearby can outweigh that state.", "The rest of the states lies in shells that aren't named, such as most elements' outer s, or in no orbital, as between the atoms.", "These states are calculated without spin–orbit coupling, which would split In 5p.", "The remaining notes are on the crystal's structure and ground state.", "The gap in r²SCAN is typically 20 to 30% too narrow, by our tests."], "values": {"filled_shells": {"In 5s": {"electrons_per_atom": 1.9, "centre_eV": -2.03, "lower_mark_eV": -4.3, "upper_mark_eV": -0.2}, "In 5p": {"electrons_per_atom": 0.8, "centre_eV": null, "lower_mark_eV": null, "upper_mark_eV": -0.5}, "Al 3p": {"electrons_per_atom": 1.6, "centre_eV": null, "lower_mark_eV": null, "upper_mark_eV": -2.0}, "S 3p": {"electrons_per_atom": 4.7, "centre_eV": -2.61, "lower_mark_eV": -5.3, "upper_mark_eV": -0.7}}, "shares_within_0.3_eV_of_the_valence_band_top_percent": {"S 3p": 61, "In 5s": 31, "In 5p": 4, "Al 3p": 2, "the rest": 3}, "shares_within_0.3_eV_of_the_conduction_band_bottom_percent": {"Al 3p": 32, "In 5p": 27, "S 3p": 10, "the rest": 32}, "shares_of_the_highest_filled_state_percent": {"S 3p": 66, "In 5s": 27, "In 5p": 3, "Al 3p": 2, "the rest": 3}, "shares_of_the_lowest_empty_state_percent": {"Al 3p": 34, "In 5p": 26, "S 3p": 7, "the rest": 33}}, "structure": {"cell": {"a": 25.414, "b": 14.998, "c": 9.304, "beta": 103.47}, "sites": [["In", "2a", 0, 0, 0], ["In", "2a", 0.0594, 0, 0.5129], ["In", "2a", 0.2755, 0, 0.5801], ["In", "2a", 0.3516, 0, 0.1586], ["In", "2a", 0.627, 0, 0.3152], ["In", "2a", 0.7593, 0, 0.9954], ["Al", "2a", 0.5812, 0, 0.8566], ["Al", "2a", 0.8884, 0, 0.5281], ["Al", "4b", 0.0116, 0.3713, 0.5149], ["Al", "4b", 0.0236, 0.2504, 0.1981], ["Al", "4b", 0.0851, 0.2662, 0.8666], ["Al", "4b", 0.1429, 0.2535, 0.5306], ["Al", "4b", 0.1546, 0.122, 0.1954], ["Al", "4b", 0.2043, 0.1243, 0.8536], ["Al", "4b", 0.2596, 0.3756, 0.5068], ["Al", "4b", 0.2723, 0.2489, 0.1971], ["Al", "4b", 0.3341, 0.254, 0.8647], ["Al", "4b", 0.389, 0.2656, 0.5297], ["Al", "4b", 0.4, 0.3727, 0.1883], ["Al", "4b", 0.453, 0.1267, 0.8539], ["S", "2a", 0.1133, 0, 0.2514], ["S", "2a", 0.2517, 0, 0.9193], ["S", "2a", 0.5005, 0, 0.9326], ["S", "2a", 0.5568, 0, 0.6022], ["S", "2a", 0.8081, 0, 0.603], ["S", "2a", 0.8665, 0, 0.2726], ["S", "4b", -0.0033, 0.3781, 0.274], ["S", "4b", 0.0055, 0.2525, 0.9404], ["S", "4b", 0.063, 0.2523, 0.6131], ["S", "4b", 0.116, 0.2445, 0.2762], ["S", "4b", 0.1269, 0.1331, 0.9401], ["S", "4b", 0.131, 0.3852, 0.9497], ["S", "4b", 0.18, 0.1229, 0.6085], ["S", "4b", 0.1849, 0.3815, 0.5916], ["S", "4b", 0.2415, 0.3764, 0.2614], ["S", "4b", 0.2437, 0.1213, 0.2714], ["S", "4b", 0.2544, 0.2478, 0.9407], ["S", "4b", 0.3105, 0.2534, 0.6079], ["S", "4b", 0.3659, 0.2479, 0.2782], ["S", "4b", 0.3703, 0.3827, 0.9462], ["S", "4b", 0.3759, 0.1237, 0.9218], ["S", "4b", 0.434, 0.1327, 0.6005], ["S", "4b", 0.4387, 0.3819, 0.6085], ["S", "4b", 0.4904, 0.3787, 0.2557]], "relaxed_in": "r²SCAN", "starting_structure": "a guess, made by putting other elements into another crystal's structure, and relaxing or resizing it with learned potentials"}, "ground_state": {"method": "r²SCAN", "program": "our DFT code", "energy_above_hull_meV_per_atom": 7, "magnetic_order": "none"}, "notes_on_the_results": {"notes": ["Part of In 5p lies far down, among the s bands, which pull its lower mark down to −12.1 eV, and can pull its centre too, which comes out at −3.12 eV, so neither is given as a value.", "Part of Al 3p lies far down, among the s bands, which pull its lower mark down to −13.1 eV, and can pull its centre too, which comes out at −6.42 eV, so neither is given as a value."]}, "run_times": {"this_property": ["Our DFT code, r²SCAN single point with density of states (74 atoms, 3×3×3 k-mesh, 150-point k-mesh for the density of states): 18 min on 16 vCPUs (AMD EPYC)."]}}